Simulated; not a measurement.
{"material": "P6/mmm ThNi₂(0001) on Fm-3m Cs₂PbCl₆(111)", "family": "metals on semiconductors and insulators", "design": {"substrate": "Cs2PbCl6", "film": "ThNi2", "fit": 1}, "method": "One abrupt interface between two stoichiometric slabs in vacuum, at 0 K, with the film strained to the substrate. Indices are on the axes of each space group's standard setting. Each crystal was relaxed beforehand in r²SCAN+rVV10 in VASP. The learned potential PET-MAD ranked its faces and endings, and with D3 chose the arrangement, and but for magnetic metals and some other magnets set the film's thinning and inner displacements and each slab's far face, which DFT holds as they are. r²SCAN+rVV10 in our DFT code (PAW, 480 eV, dipole correction) relaxed up to 6 Å on each side of the interface, and the same atoms of each slab alone, for up to three pairs of endings. The values are those of the pair with the highest work of separation less the cost of its two cuts, which is the potential's less what the bare slabs gain in DFT. Band edges are those of the unstrained bulk crystals in HSE06, plus any spin–orbit shift from r²SCAN in VASP, lined up by the atoms' potentials in each slab's middle, and followed to the interface along any field there.", "check_against_measurements": {"summary": "The barriers were compared with published measurements on 249 pairs, whatever face was measured and with a pair's two barriers related by its measured gap, and were 0.45 eV off for electrons and 0.53 for holes (root mean square), with the largest misses on wide gaps. Their differences between two substrates under one metal beat predicting none, though for electrons only narrowly without the gaps of over 5 eV, but those between two metals on one substrate didn't: they were 0.44 eV off against 0.38, though 70% of those measured at 0.2 eV or more had the right sign. The works were compared with those of 62 pairs, mostly from liquid drops on ceramics or glass and then raised by 28% (the median by which the solid metals' calculated surface energies exceed their liquids' measured surface tensions), and were 0.76 J/m² too high on average, most of all on nitrides, SiC and diamond, and their differences were worse than predicting none (1.04 against 0.54 J/m²). The dipole is unchecked. Where two metals' barriers were calculated to differ by 0.65 eV or more, the measured difference was typically a third of that, so a ranking of metals is the calculation's, and may not hold in real contacts. The 25 electron barriers that were calculated at 0.6 eV or less, with 1.5 eV or more for holes, were 0.5 eV too low on average. About a fifth of the library was added after this comparison: most of its magnets, ordered alloys and semimetals, every crystal of over 24 atoms, and those with Pr, Nd or a noble gas. Eleven electron barriers with those metals, seven of them Cr's, were then 0.77 eV off, or 0.43 without Cr on BN, which was 2.2 eV too low. Three more were stopped unfinished.", "properties": {"electron barrier": {"bar": "missed, with an error in a change of substrate of 0.63 eV, against a bar of 0.40 and 1.31 for predicting no change", "least_change_taken_as_resolved": "0.65 eV"}, "hole barrier": {"bar": "missed, with an error in a change of substrate of 0.80 eV, against a bar of 0.40 and 1.71 for predicting no change", "least_change_taken_as_resolved": "0.8 eV"}}, "failed": {"a barrier's change between two metals on one substrate": "an error of 0.44 eV, against a bar of 0.40 and 0.38 for predicting no change", "work of separation": "an error in a change of 1.04 J/m², against a bar of 0.45 and 0.54 for predicting no change"}}, "known_limit": "Against measurements of liquid metals on crystals with a gap, this method's works of separation did worse than predicting no change. They are those of ideal, clean faces, and can be many times the measured ones, above all on diamond, SiC and nitrides. Our DFT code often warns that a k-mesh, which is shifted off Γ, lacks the crystal's symmetry. For 107 bulk crystals with that warning, the HSE06 gaps were within 0.1 eV of VASP's. Its effect on the slabs is untested.", "warnings": ["Nothing tests how far the two crystals would react in time, or whether this interface could be grown. Other faces, endings or oxygen contents can give very different values."], "caution": "Some of these results are doubtful; see the notes after them.", "substrate": {"formula": "Cs2PbCl6", "space_group": "Fm-3m", "lattice_lengths_A": [10.377, 10.377, 10.377], "face": "(111)", "cells_in_the_ending": 1, "outer_planes_before_relaxing": "CsCl₃, Pb at 1.5 Å, CsCl₃ at 3.0 Å", "on_the_relaxed_bare_face": "each element's outermost atom lies at a depth of 0.0 Å for Cl, 0.1 Å for Cs and 1.4 Å for Pb", "hse06_gap_eV": 2.42, "r2scan_rvv10_gap_without_spin_orbit_coupling_eV": 1.59, "spin_orbit_coupling_included": true, "bare_ionisation_energy_eV": 7.84, "bare_electron_affinity_eV": 5.42}, "film": {"formula": "ThNi2", "space_group": "P6/mmm", "lattice_lengths_A": [4.066, 4.066, 3.759], "face": "(0001)", "cells_in_the_ending": 1, "outer_planes_before_relaxing": "Th, Ni₂ at 1.9 Å", "on_the_relaxed_bare_face": "each element's outermost atom lies at a depth of 0.0 Å for Th and 1.4 Å for Ni", "note": "The lattice lengths are the unstrained crystal's, and the bare levels the strained film's.", "bare_work_function_eV": 3.0}, "fit": "3 cells of ThNi₂(0001) on 1 of Cs₂PbCl₆(111), with [01-10] along [10-1], in 46.6 Å² and 72 atoms; the film is strained by +4.2% and +4.2% in the plane and −5.0% along its normal", "values": {"electron_barrier_eV": -0.52, "hole_barrier_eV": 2.94, "work_of_separation_J_per_m2": 2.59, "shortest_distance_across_A": 3.02, "interface_dipole_eV": -1.9}, "standard_errors": {"electron_barrier_eV": 0.52, "hole_barrier_eV": 0.52, "interface_dipole_eV": 0.52}, "definitions": {"electron_barrier_eV": "The substrate's conduction edge less the Fermi level.", "hole_barrier_eV": "The Fermi level less the substrate's valence edge.", "work_of_separation_J_per_m2": "The energy to part the interface into two relaxed slabs, with the film still strained.", "shortest_distance_across_A": "The shortest distance between an atom of the substrate and one of the film.", "interface_dipole_eV": "How far joining raises the film's levels against the substrate's, from where a common vacuum level puts them.", "standard_errors": "Rough allowances for tied endings, a field in a slab, charge in r²SCAN's bands or a semimetal's gap on the k-mesh. They aren't statistical, and leave out the method's own error."}, "search": ["the learned potential PET-MAD, with D3's dispersion, relaxed 32 placings of 2 pairs of endings, and has a work of separation of 2.65 J/m² for this one", "Cs₂PbCl₆ ends, before relaxing and in one cell of its face, in CsCl₃, Pb at 1.5 Å, CsCl₃ at 3.0 Å", "ThNi₂ ends, before relaxing and in one cell of its face, in Th, Ni₂ at 1.9 Å"], "other_endings": ["in the same DFT with ThNi₂ ending in Ni₂, Th at 1.9 Å, which ranks 0.32 J/m² behind: electron barrier −0.40 eV, hole barrier 2.83 eV, dipole −0.32 eV and work of separation 2.24 J/m², with a bare work function of 4.69 eV for ThNi₂ and Ni–Cl nearest across (its joined cell's furthest atom, of Cl, moved 2.36 Å; less sure, for charge in r²SCAN's own bands, a negative barrier, a rearranged joined cell, a rearranged bare slab, the start of a reaction or of mixing and a slab that may have changed form)"], "bonding": "shortest distance across 3.02 Å (Th–Cl, the film's atom first); contacts within 1.17 times their covalent radii and 0.7 Å of both atoms' shortest: Th–Cl 17.2 per nm² at 3.02–3.44 Å", "structure": {"cell_A": [[7.337, 0.0, 0.0], [-3.669, 6.354, 0.0], [0.0, 0.0, 50.4]], "symbols": "Cs Cl Cl Cl Pb Cl Cl Cl Cs Cs Cl Cl Cl Pb Cl Cl Cl Cs Cs Cl Cl Cl Pb Cl Cl Cl Cs Cs Cl Cl Cl Pb Cl Cl Cl Cs Ni Ni Th Ni Ni Th Ni Ni Th Ni Ni Th Ni Ni Th Ni Ni Th Ni Ni Th Ni Ni Th Ni Ni Th Ni Ni Th Ni Ni Th Ni Ni Th", "substrate_atoms": 36, "positions_from_the_learned_potential_A": [[0.0, 4.24, 6.83], [5.52, 1.05, 6.75], [3.66, 4.27, 6.74], [1.81, 1.05, 6.74], [-0.0, 0.01, 8.18], [-1.88, 5.33, 9.68], [-0.0, 2.07, 9.68], [1.88, 5.33, 9.68], [3.67, 2.12, 9.75], [0.0, 0.0, 12.74], [1.87, 3.16, 12.77], [3.67, 0.04, 12.77], [5.47, 3.16, 12.77], [3.67, 2.12, 14.24], [5.47, 1.08, 15.71], [3.67, 4.2, 15.71], [1.87, 1.08, 15.71], [0.0, 4.24, 15.74], [3.67, 2.12, 18.73], [-1.8, 5.27, 18.76], [0.0, 2.16, 18.76], [1.8, 5.27, 18.76], [0.0, 4.24, 20.23], [1.8, 3.2, 21.7], [-0.0, 6.31, 21.7], [-1.8, 3.2, 21.7], [0.0, 0.0, 21.73], [-0.01, 4.24, 24.43], [5.44, 1.04, 25.18], [3.66, 4.21, 25.15], [1.79, 1.06, 25.14], [3.64, 6.33, 26.62], [-1.97, 5.46, 29.68], [0.13, 1.9, 29.67], [1.5, 5.15, 29.29], [3.59, 2.1, 27.71], [-1.99, 5.87, 43.66], [0.46, 1.64, 43.66], [2.9, 1.64, 42.15], [-2.0, 5.87, 40.31], [0.44, 1.63, 40.32], [2.89, 1.64, 38.6], [-2.0, 5.87, 36.81], [0.45, 1.64, 36.81], [2.96, 1.7, 35.1], [-2.01, 5.86, 33.37], [0.44, 1.62, 33.36], [2.65, 1.49, 31.71], [5.35, 1.64, 43.66], [4.13, 3.75, 43.66], [-0.77, 3.76, 42.15], [5.34, 1.63, 40.31], [4.11, 3.75, 40.32], [-0.78, 3.76, 38.6], [5.34, 1.64, 36.81], [4.11, 3.76, 36.81], [-0.8, 3.72, 35.09], [5.33, 1.63, 33.13], [4.11, 3.74, 33.12], [-0.74, 3.78, 31.64], [1.68, 3.76, 43.66], [0.46, 5.87, 43.66], [2.9, 5.88, 42.15], [1.67, 3.75, 40.31], [0.44, 5.87, 40.32], [2.89, 5.87, 38.6], [1.67, 3.76, 36.81], [0.45, 5.87, 36.81], [2.84, 5.84, 35.08], [1.67, 3.75, 33.2], [0.45, 5.89, 33.21], [2.9, 5.89, 31.6]], "relaxed_positions_A": [[0.0, 4.24, 6.83], [5.52, 1.05, 6.75], [3.66, 4.27, 6.74], [1.81, 1.05, 6.74], [-0.0, 0.01, 8.18], [-1.88, 5.33, 9.68], [-0.0, 2.07, 9.68], [1.88, 5.33, 9.68], [3.67, 2.12, 9.75], [0.0, 0.0, 12.74], [1.87, 3.16, 12.77], [3.67, 0.04, 12.77], [5.47, 3.16, 12.77], [3.67, 2.12, 14.24], [5.47, 1.08, 15.71], [3.67, 4.2, 15.71], [1.87, 1.08, 15.71], [0.0, 4.24, 15.74], [3.67, 2.12, 18.73], [-1.8, 5.27, 18.76], [0.0, 2.16, 18.76], [1.8, 5.27, 18.76], [0.0, 4.24, 20.23], [1.8, 3.2, 21.7], [0.0, 6.31, 21.7], [-1.8, 3.2, 21.7], [0.0, 0.0, 21.73], [-0.09, 4.2, 24.38], [5.36, 0.99, 25.03], [3.52, 4.19, 25.06], [1.62, 0.95, 24.99], [3.49, 6.29, 26.55], [-2.83, 4.37, 29.6], [0.64, 1.89, 29.65], [0.78, 5.9, 29.62], [3.43, 1.99, 27.49], [-1.33, 5.93, 43.74], [1.12, 1.69, 43.74], [3.56, 1.7, 42.24], [-1.34, 5.93, 40.4], [1.1, 1.69, 40.4], [3.55, 1.69, 38.68], [-1.34, 5.93, 36.9], [1.11, 1.69, 36.9], [3.54, 1.73, 35.15], [-1.7, 6.03, 33.17], [0.73, 1.8, 33.3], [2.97, 1.82, 31.74], [6.01, 1.7, 43.74], [4.78, 3.81, 43.74], [-0.11, 3.82, 42.24], [5.99, 1.69, 40.4], [4.77, 3.81, 40.4], [-0.12, 3.81, 38.68], [6.0, 1.69, 36.9], [4.77, 3.81, 36.9], [-0.15, 3.82, 35.13], [5.67, 1.81, 33.14], [4.39, 3.9, 33.24], [-0.64, 3.98, 31.64], [2.34, 3.81, 43.74], [1.12, 5.93, 43.74], [3.56, 5.94, 42.24], [2.33, 3.81, 40.4], [1.1, 5.93, 40.4], [3.55, 5.93, 38.68], [2.33, 3.81, 36.9], [1.11, 5.93, 36.9], [3.5, 5.93, 35.13], [1.97, 3.95, 33.15], [0.72, 6.05, 33.27], [3.03, 6.08, 31.64]], "largest_force_eV_per_A": 0.078}, "notes_on_the_results": {"warnings": ["The Fermi level has reached r²SCAN's own conduction band, whose carriers hold it back, so the barriers are less sure. The edges are read just behind the relaxed atoms.", "A negative barrier's size isn't reliable, since the edges were corrected after the charge had settled, and the k-mesh misses the band's extremum. It means that there is little or no barrier, and that the other is about the gap.", "The joined cell has rearranged, moving an atom of Cl in Cs₂PbCl₆ by 2.3 Å, and another search could end elsewhere.", "The crystals have begun to react or mix, and the values include that. These atoms have lost at least half of their shortest bonds to their own crystal, and are bonded to the other: 3 Cl of Cs₂PbCl₆ (from Pb to Th)."]}, "run_times": ["structure search with the learned potential PET-MAD and D3 (72 atoms): 171 s on 16 vCPUs (AMD EPYC).", "r²SCAN+rVV10 potentials and edges of a bulk crystal in our DFT code (9 atoms): 6 s on 16 vCPUs (AMD EPYC).", "HSE06 band edges of a bulk crystal in our DFT code (9 atoms): 17 s on 16 vCPUs (Intel Xeon).", "r²SCAN+rVV10 relaxation of a slab in our DFT code, 4 runs (36 to 72 atoms): 53 to 1,486 s each on 16 vCPUs (AMD EPYC).", "r²SCAN+rVV10 single point of a slab in our DFT code, 3 runs (36 to 72 atoms): 37 to 230 s each on 16 vCPUs (AMD EPYC).", "r²SCAN+rVV10 relaxation of a slab in our DFT code, 2 runs (36 atoms): 394 to 819 s each on 16 vCPUs (AMD EPYC).", "r²SCAN+rVV10 single point of a slab in our DFT code, 2 runs (36 atoms): 167 to 278 s each on 16 vCPUs (AMD EPYC)."]}